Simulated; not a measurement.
{"property": "local vibrational modes of a defect", "host": "monoclinic HfO₂", "formula": "HfO2", "defect": "Be on a site of Hf", "symbol": "Be_Hf", "charge": "-2", "space_group_of_the_host": "P2_1/c", "series": ["Local modes of an atom on a site of Hf in monoclinic HfO₂", "Local modes of Be_Hf in monoclinic HfO₂, by charge", "Local modes of Be_Hf(-2) across hosts"], "method": "Every value is calculated by DFT, and not measured, in the plane-wave PAW program VASP 6.6.1, and is in the meta-GGA r²SCAN unless it's under another method's name. The cell has 96 sites, on the lattice of r²SCAN in our DFT code, with one mean-value k-point, a cutoff of 500 eV and the PAW files Be, Hf_sv_GW and O_GW_new. Its charge has a uniform background, and its forces no correction for that. Each run began with a rough one in PBEsol, from neutral atoms, whose mismatch in charge can set off a BRMIX warning there. The form and spin that it starts from were the lowest at this charge in HSE06, in a search of many sites, shapes and spins in our DFT code, in which this charge is stable for some Fermi levels. That leaves out states whose carrier spreads into the host's bands. Such a search misses a lower form in about 4% of cases. r²SCAN relaxed that start, and moved the light atom (Be#1) by ±0.02 Å along three axes. The other force constants began as the perfect supercell's in r²SCAN, with guessed springs for new bonds. Those that a local mode needs were then calculated, by further moves along it, until at least 95% of it lay along calculated moves. That analysis is by our own code. To compare methods, the screened hybrid HSE06 and the GGAs PBEsol and RPBE were each set to relax the defect in that cell, and to move it there along the highest of those modes, up to three (only the highest of a degenerate set), allowing for a small change in their shape. All keep that one lattice. Each method's own would change its values. There is no dispersion term, spin–orbit coupling, temperature or zero-point expansion of the lattice.", "lab_check": "For modes of heavier atoms, r²SCAN passed a check against 45 measured lines in semiconductors, with none in an oxide. It found no mode for one. Its harmonic values of the rest were 2.0% off on average and 9% at worst, and its changes between defects in one host were 8% off, with the right sign in 269 of the 270 that were over 3%. HSE06 was about 2% off, and PBEsol and RPBE 3 to 4% too low. Over both H and heavier atoms, 45 isotope shifts were 4.6% off. Most of the measured lines were read in abstracts, reviews and tables, and no mode in a gap of the host's bands was among them.", "known_error": "In 95 defects in oxides, nitrides and other crystals with wide gaps, a cell of about twice this size changed local modes by 0.5% on average and 2.6% at most, but for one that relaxed otherwise. A 2×2×2 k-mesh changed those of about 120 defects by 0.2% on average and 3% at most. Harder PAW files at 950 eV changed 115 defects' modes by 0.5% on average and 7% at most. Moving every atom changed three defects' by at most 0.2%. A mode near a band's edge can count as local in one cell and not in another, and one can be missed if it's weakly localised, above all in a gap, or if it lies mostly on a displaced neighbour. Under 1,000 cm⁻¹ HSE06's values, which come from its forces, are now and then rough. ", "definitions": "A local mode here lies outside the perfect crystal's phonon bands (over 1% above their top, or in a gap and 2.5% clear of them), and has at least 30% of its kinetic energy on the light atoms and their neighbours. The defect's other atoms may have modes of their own, which are given apart, and only where they were calculated and lie over 2% above the bands. The point group is that of the atoms within about 3 Å of the defect, to 0.05 Å. Modes that it makes degenerate are given as one, at their mean, since the cell's shape and its k-points can split them, and can lower the point group too. Wavenumbers are harmonic unless they're called anharmonic, and are for each element's commonest isotope. Whether a mode shows in infrared absorption or Raman scattering isn't calculated. A light atom's force constants and own wavenumbers are with every other atom held, along its three principal axes, and aren't lines of a spectrum. Its quartiles are those of the wavenumbers among which its kinetic energy along that axis is shared once all atoms move. Inside the host's bands these are rough, since they rest mostly on the perfect crystal's force constants, and are no sharp lines. A small v is a vacancy.", "structure_in_r²SCAN": {"shape": "One Be lies between the sites, with 3 O at 1.53 to 1.58 Å and 1 Hf at 2.61 Å. A 7-fold site of Hf is empty, 1.03 Å from the Be.", "point_group": "C1", "atoms_Å": {"Be#1": "0.000 0.000 0.000", "O#2": "0.244 -1.167 -0.959", "O#3": "0.853 1.292 -0.004", "O#4": "-0.137 -0.375 1.534", "Hf#5": "1.536 0.783 1.959"}, "largest_force_left_eV/Å": 0.009}, "electrons_in_r²SCAN": {"net_spin_μB": 0, "least_gap_within_one_spin_at_the_k_point_eV": 4.79, "energies_of_other_net_spins_above_it_unrelaxed_eV": {"2 μB": 4.81}}, "top_of_the_host's_phonon_bands_in_r²SCAN": "820 cm⁻¹, from the force constants of a perfect cell of 144 sites. Those lack the long-range field of the longest longitudinal optical waves, which may lie higher, or in a gap. Without that field a gap among the optical bands can also close, and a mode in it then isn't listed.", "local_modes": [{"r²SCAN_wavenumber_cm⁻¹": 999, "degeneracy": 1, "lies": "22% above the host's phonon bands", "shares_of_its_kinetic_energy": {"Be#1": 0.69, "O#2": 0.18, "O#3": 0.08}, "moves_for_a_longest_of_1": {"Be#1": "0.17 0.81 0.57", "O#2": "0.04 -0.28 -0.26", "O#3": "-0.13 -0.21 0.00", "O#4": "-0.01 -0.02 -0.06"}, "changes_of_bonds_with_those_moves": {"Be#1–O#2": 1.33, "Be#1–O#3": -1.01, "Be#1–O#4": -0.4, "Be#1–Hf#5": -0.77}, "isotopes_in_r²SCAN": [{"change": "¹⁸O in place of ¹⁶O at O#2", "wavenumber_cm⁻¹": 990, "shift_cm⁻¹": -9.3}], "by_method_cm⁻¹": {"r²SCAN": 999, "HSE06": 1015, "PBEsol": 988, "RPBE": 989}, "methods'_range_as_%_of_their_mean": 2.7}, {"r²SCAN_wavenumber_cm⁻¹": 863, "degeneracy": 1, "lies": "5% above the host's phonon bands, but so near them that the longest longitudinal optical waves, which the cell lacks, may reach it", "shares_of_its_kinetic_energy": {"O#3": 0.39, "Be#1": 0.37, "O#2": 0.11}, "moves_for_a_longest_of_1": {"Be#1": "-0.49 -0.39 0.78", "O#2": "0.08 -0.27 -0.30", "O#3": "0.41 0.62 -0.18", "O#4": "0.05 0.05 -0.12"}, "changes_of_bonds_with_those_moves": {"Be#1–O#2": 0.68, "Be#1–O#3": 1.34, "Be#1–O#4": -1.02, "Be#1–Hf#5": -0.19}, "isotopes_in_r²SCAN": [{"change": "¹⁸O in place of ¹⁶O at O#3", "wavenumber_cm⁻¹": 847, "shift_cm⁻¹": -16.3}], "by_method_cm⁻¹": {"r²SCAN": 863, "HSE06": 879, "PBEsol": 857, "RPBE": 866}, "methods'_range_as_%_of_their_mean": 2.5}], "light_atoms_in_r²SCAN": [{"atom": "Be#1", "neighbours_Å": {"O#2": 1.53, "O#3": 1.549, "O#4": 1.585, "Hf#5": 2.61}, "principal_axes": [{"axis": "0.19 0.77 0.61", "force_constant_eV/Å²": 26.0, "own_wavenumber_cm⁻¹": 886, "quartiles_cm⁻¹": [700, 1000, 1000]}, {"axis": "0.38 0.51 -0.77", "force_constant_eV/Å²": 16.3, "own_wavenumber_cm⁻¹": 701, "quartiles_cm⁻¹": [480, 730, 860]}, {"axis": "0.91 -0.38 0.20", "force_constant_eV/Å²": 7.97, "own_wavenumber_cm⁻¹": 490, "quartiles_cm⁻¹": [410, 470, 530]}]}], "bonds_by_method_Å": {"mean from Be#1 to O#2, O#3 and O#4": {"r²SCAN": 1.554, "HSE06": 1.551, "PBEsol": 1.561, "RPBE": 1.561}}, "host_crystal": {"primitive_cell_Å": ["5.1136 0.0000 -0.0068", "0.0000 5.1816 0.0000", "-0.8647 0.0000 5.2237"], "supercell_matrices": {"96 sites": [[0, 0, -2], [2, 0, 1], [-1, -2, 0]]}}, "run_times": ["r²SCAN relaxation, force constants and local modes, in VASP, in the small cell (96 atoms): 4,680 s on 16 vCPUs (AMD EPYC).", "HSE06 relaxation and displacements, in VASP, in the small cell (96 atoms): 4,560 s on 32 vCPUs (Intel Xeon).", "PBEsol relaxation and displacements, in VASP, in the small cell (96 atoms): 1,094 s on 16 vCPUs (AMD EPYC).", "RPBE relaxation and displacements, in VASP, in the small cell (96 atoms): 1,261 s on 16 vCPUs (AMD EPYC).", "r²SCAN single point at another spin, in VASP, in the small cell (96 atoms): 297 s on 32 vCPUs (AMD EPYC)."]}